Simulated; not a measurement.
{"reaction": "SiBr(CH3)3 + Al(CH3)3 → Si(CH3)4 + Al(CH3)2Br", "what": "Exchange of ligands in the gas: Br on Si changes places with CH3 on the Al of Al(CH3)3.", "about": "One reaction of two uncharged molecules in the gas. The first is a precursor for atomic layer or chemical vapour deposition, a fragment of one or the product of its earlier exchanges, and the other a co-reactant, etchant, by-product or radical that it may meet. Such reactions run where doses overlap, and are only analogues of those on a surface. The reaction was listed by rule, so the same pair may react faster in another way, and its molecules may never have been made. Each is taken as a monomer, though some, such as BH3 and many of Al's, dimerise. Formulas show which atoms are joined, and no multiple bonds.", "method": {"program": "PySCF 2.15.1, in Gaussian basis sets with density fitting. Elements beyond Kr have scalar-relativistic core potentials, and lighter ones no relativity.", "search": "The learned potential OrbMol-v2 searched each molecule's shapes, conformers and spins. It sought the path from random guesses with the bonds half made, and by drawing the free molecules together, and followed each saddle down on both sides. Isomers of one complex are taken to interconvert freely.", "structures": "The lowest few forms of each molecule and the lowest path's saddles were relaxed in ωB97X-D3(BJ), in def2-TZVP with def2-SVP on C and H. So were that path's intermediates, and the reactants' complex and the deepest one where the potential binds them by over 34 kJ/mol, in one whole spin. That functional also gave the harmonic vibrations (by finite differences), the dipoles, the Mayer bond orders and the Hirshfeld charges, whose free atoms are spherical, spin-restricted Hartree–Fock ones.", "energies": "Single points on those structures in def2-TZVPD, with no counterpoise correction. ωB97M-V is the main method, and each molecule has the spin that is lowest in it. Open shells are unrestricted, and so is a singlet saddle, pair's complex or molecule with a partly filled d shell, where ωB97X-D3(BJ) finds that lower. Those states were tested for stability only in that functional, from which the others start. The d⁰ molecules of Cr, Ru and Os were tested too, unless a doubt says otherwise, but are taken as open shells only where all four functionals prefer that by 8 kJ/mol or more, since exact exchange favours it. Other singlet molecules are restricted and untested. r²SCAN has no exact exchange, and usually puts barriers too low. Spin–orbit coupling is left out, but for the levels of free O, OH and halogen atoms, which are from separate first-order PBE0 runs in our DFT code.", "CCSD(T)": "On restricted Hartree–Fock orbitals with a frozen core, in def2-TZVPP, plus MP2's change on going to def2-QZVPP. It isn't extrapolated to a complete basis. Transition metals' outer s and p shells, and the d shells of Ga to Br and In to I, are correlated in these valence bases with no counterpoise correction, which overbinds their saddles and complexes (by up to 26 kJ/mol, or 39%, in a few tests in MP2).", "thermal_terms": "Ideal gases at 1 bar, of rigid rotors with unscaled harmonic vibrations, each in one conformer. The entropy of modes under about 100 cm⁻¹ is damped by Grimme's formula. All the methods share these terms.", "rates": "Transition-state theory from the free reactants over each saddle, with Eckart's tunnelling. That is in series with their meeting, as hard spheres 5 Å across, and with the products' parting, by detailed balance with such a meeting (or for a single product, with its falling apart at kT/h). They're forward rates, in the limit of high pressure, with any complex in a steady state. An error of 10 kJ/mol changes one eightfold at 300 °C. The shared entropies' error can be tenfold too, and isn't in the spread."}, "known_errors": ["Against measurements on small molecules, ωB97M-V missed three of our five marks. Its reaction enthalpies are off by 7 kJ/mol on average (8%) in 27 cases with no transition metal, which passed, and by 20 (24%) in 14 with one, which missed. Its 16 rates of abstraction are off threefold on average, which passed. Its 12 other rates are off twentyfold, and their changes between like cases by 106%, which missed. The worst are its only two of transition metals: Ti(NMe2)4 with NH3 is ten million times too slow, for no known reason, and Fe(CO)4 with H2, which changes spin, 20,000 times too fast. Its 20 activation energies are off by 7 kJ/mol (42%), which missed. In that order CCSD(T), which lacks that Ti case, is off by 6%, 16%, elevenfold, eightfold and 21%. Four more cases have no calculated rate. Nearly all the rates are of silanes and germanes, and none is of Mo, W, Ru, Rh or Ir, nor of an exchange between centres, a silylation, an addition to an oxo or a transfer of O.", "In 47 random cases with a rate, most of them small, a separate search from other random starts gave one over ten times higher in 1 (2%), by 300,000 times, and over ten times lower in 2.", "DFT refines only the potential's lowest saddle for a stage, unless that fails. "], "molecules": {"SiBr(CH3)3": {"spin": "singlet", "reacting_bonds": ["Si–Br 2.24 Å, order 1.06"], "charges_e": ["Si +0.37"], "dipole_D": 2.55, "symmetry_number": 3}, "Al(CH3)3": {"spin": "singlet", "reacting_bonds": ["Al–C 1.96 Å, order 1.05"], "dipole_D": 0.01, "symmetry_number": 6}, "Si(CH3)4": {"spin": "singlet", "reacting_bonds": ["Si–C 1.88 Å, order 1.12"], "charges_e": ["Si +0.39"], "dipole_D": 0.0, "symmetry_number": 12}, "Al(CH3)2Br": {"spin": "singlet", "reacting_bonds": ["Al–Br 2.27 Å, order 1.12"], "charges_e": ["Al +0.55"], "dipole_D": 2.3, "symmetry_number": 2}}, "reaction_enthalpy_at_298_K_kJ_mol": {"ωB97M-V": -62.3, "PW6B95-D3(BJ)": -62.5, "PBE0-D3(BJ)": -62.4, "r²SCAN-D4": -63.9, "CCSD(T)": -64.3, "range": "2.0 kJ/mol, 3% of their mean size", "signs": "agree"}, "of_which_zero_point_kJ_mol": 4.1, "reaction_entropy_at_298_K_J_mol_K": -11.9, "ωB97M-V_reaction_free_energy_at_1_bar_kJ_mol": {"100 °C": -58.1, "200 °C": -57.3, "300 °C": -56.5, "400 °C": -55.7}, "paths": [{"whole_spin": "singlet", "tries": 128, "path": "The lowest found. A lower one may exist.", "stages": [{"saddle_between": "the reactants' complex and the products' complex, by descents on the potential, whose saddle is like this one", "imaginary_mode_cm-1": "240i", "enthalpy_over_the_free_reactants_at_298_K_kJ_mol": {"ωB97M-V": 88.3, "PW6B95-D3(BJ)": 79.4, "PBE0-D3(BJ)": 83.4, "r²SCAN-D4": 85.2, "range": "8.9 kJ/mol, 11% of their mean size", "signs": "agree"}, "of_which_zero_point_kJ_mol": 9.3, "entropy_at_298_K_J_mol_K": -187.9, "parting": ["Si–Br 2.61 Å, order 0.53", "Al–C 2.04 Å, order 0.74"], "forming": ["Si–C 2.55 Å, order 0.34", "Al–Br 2.43 Å, order 0.60"], "charge_on_the_first_reactants_atoms_e": 0.13, "structure_Å": "C 0.00 0.00 0.00; H 0.54 -0.67 -0.69; H -0.63 -0.61 0.66; H 0.74 0.52 0.63; Si -1.06 1.15 -1.01; C -2.68 0.34 -1.49; H -3.44 1.08 -1.76; H -3.08 -0.26 -0.66; H -2.51 -0.31 -2.36; C -0.26 1.53 -2.66; H -0.74 2.37 -3.18; H -0.39 0.63 -3.28; H 0.81 1.74 -2.58; Br -2.36 2.01 1.10; Al -1.80 3.94 -0.29; C -1.86 5.55 0.81; H -1.37 5.42 1.79; H -2.90 5.86 1.00; H -1.36 6.40 0.31; C 0.14 3.33 -0.47; H 0.76 2.43 -0.37; H 0.39 3.89 0.45; H 0.54 3.89 -1.33; C -2.93 3.92 -1.90; H -2.71 4.84 -2.48; H -3.99 3.98 -1.60; H -2.83 3.08 -2.60"}], "lowest_complexes_found": [{"what": "the reactants' complex", "enthalpy_over_the_free_reactants_at_298_K_kJ_mol": {"ωB97M-V": -35.7, "PW6B95-D3(BJ)": -37.3, "PBE0-D3(BJ)": -37.7, "r²SCAN-D4": -34.8, "range": "2.9 kJ/mol, 8% of their mean size", "signs": "agree"}, "entropy_at_298_K_J_mol_K": -156.0, "parting": ["Si–Br 2.28 Å, order 0.92", "Al–C 1.97 Å, order 1.04"], "forming": ["Si–C 4.00 Å, order 0.00", "Al–Br 2.70 Å, order 0.30"], "charge_on_the_first_reactants_atoms_e": 0.26}]}], "rates": {"°C": [100, 200, 300, 400], "log10_rate_constant_cm3_per_molecule_and_s": {"ωB97M-V": [-28.6, -25.8, -23.9, -22.6], "PW6B95-D3(BJ)": [-27.3, -24.8, -23.1, -21.9], "PBE0-D3(BJ)": [-27.9, -25.2, -23.5, -22.2], "r²SCAN-D4": [-28.1, -25.4, -23.6, -22.3], "range": [1.3, 1.0, 0.8, 0.7]}, "ωB97M-V_log10_chance_per_collision": [-19.1, -16.3, -14.5, -13.2], "ωB97M-V_limited_at_300_°C_by": "a saddle", "ωB97M-V_tunnelling_factor_at_the_highest_saddle": [1.0, 1.0, 1.0, 1.0]}, "run_times": ["search over shapes, conformers and spins, with the learned potential OrbMol-v2, 4 runs (10 to 17 atoms): 22 to 30 s each on 4 vCPUs (AMD EPYC, Intel Xeon).", "ωB97X-D3(BJ) relaxations and vibrations, and single points in four functionals, in PySCF, 2 runs (14 to 17 atoms): 256 to 282 s each on 8 vCPUs (AMD EPYC).", "ωB97X-D3(BJ) relaxations and vibrations, and single points in four functionals, in PySCF, 2 runs (10 to 13 atoms): 243 to 320 s each on 4 vCPUs (AMD EPYC).", "search for a reaction's path, with the learned potential OrbMol-v2, 2 runs (27 atoms): 630 to 958 s each on 16 vCPUs (AMD EPYC, Intel Xeon).", "ωB97X-D3(BJ) saddle search and vibrations, and single points in four functionals, in PySCF (27 atoms): 3,019 s on 8 vCPUs (AMD EPYC).", "ωB97X-D3(BJ) relaxation of a complex, its vibrations, and single points in four functionals, in PySCF (27 atoms): 2,922 s on 8 vCPUs (AMD EPYC).", "CCSD(T) in a triple-zeta basis, and MP2 in that and a quadruple-zeta one, in PySCF, 2 runs (14 to 17 atoms): 935 to 1,135 s each on 16 vCPUs (AMD EPYC).", "CCSD(T) in a triple-zeta basis, and MP2 in that and a quadruple-zeta one, in PySCF, 2 runs (10 to 13 atoms): 348 to 398 s each on 8 vCPUs (AMD EPYC)."]}